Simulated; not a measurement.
{"title": "Diffusion of Ta through V₂N, as an interstitial", "series": ["Guests in V₂N, between the sites", "Ta in conducting nitrides, between the sites"], "method": "Plane-wave PAW DFT in our DFT code, in a neutral periodic cell of the ideal crystal, of fixed size, at 0 K, with no zero-point energy or spin–orbit coupling. The learned potential PET-MAD-S 1.6 proposed starting structures, and gives none of the values. r²SCAN relaxed them with quicker settings: a 2×2×2 k-mesh, a smearing of 0.2 eV, coarser grids, larger cores for a host's late metals, and plane waves that fade out around 390 eV. r²SCAN's energies are single points at those structures, on a 6×6×6 mesh (interpolated from a coarser one) with that cutoff at 510 eV and a search for lower electronic and magnetic states, and are extrapolated from a smearing of 0.1 eV to none. PBEsol, RPBE and optB86b-vdW gave single points on the coarse mesh, with spin only where r²SCAN has moments and with those structures stretched to each one's own lattice, and take r²SCAN's correction for the mesh. Tantalum has 13 valence electrons.", "search": "The potential found 79 forms and tried 273 paths between them. r²SCAN then made 60 relaxations, screened the saddles that could matter by single points, and made 55 climbing-image elastic bands, from bent starts. No saddle's vibrations were calculated. The search lets the guest push out a host atom that stays near, but adds no other defect to the ideal crystal. This is diffusion through the perfect lattice, while in a real film grain boundaries are often much faster.", "definitions": "The migration barrier is the highest saddle of the lowest path found on which the guest can travel without end, over the defect's lowest form. The highest saddle over the guest's own element is the solution energy plus the barrier. The guest comes from body-centred cubic Ta. A relaxation volume is by how much the defect would swell the crystal at a fixed shape (which the bulk modulus also assumes), and directions are on the conventional cell's three axes.", "known_errors": "Interstitials' barriers in compounds haven't been checked against measurements. In tests, a final mesh 1.6 times as dense moved 9 barriers by 0.01 eV on average (0.4% of their size, and 0.03 eV at most), and 21 vacancies' formation energies by 0.03 eV on average (1.4% of their size, and 0.13 eV at most). Cells of twice the size moved 14 barriers by 0.09 eV on average (3.0% of their size, and 0.39 eV at most), and 12 vacancies' formation energies by 0.07 eV on average (2.3% of their size, and 0.29 eV at most). VASP in our DFT code's place moved 7 barriers by 0.01 eV on average (0.3% of their size, and 0.02 eV at most), and 4 vacancies' formation energies by 0.01 eV on average (0.3% of their size, and 0.02 eV at most). The search can miss a lower path or form. Of 53 routes that a test searched again, twice as hard and with other potentials, 4 ended with a saddle or a resting form over 0.1 eV lower, and 2 with one that much higher, by up to 23% of the barrier. ", "doubts": ["Some of these results are doubtful; see the notes after them."], "host": {"name": "V₂N", "structure": "ε-Fe₂N type, a hexagonal metal with half its octahedral holes filled", "space_group": "P-31m (162)", "r²SCAN lattice constants, Å": [4.876, 4.876, 4.515], "r²SCAN bulk modulus, GPa": 287, "supercell": "108 sites, at least 10.75 Å from their images", "formation energy, eV per atom": {"r²SCAN": -1.1, "PBEsol": -1.12, "RPBE": -0.85, "optB86b-vdW": -1.1}, "r²SCAN mean Bader charges, e": {"V": 0.89, "N": -1.79}, "r²SCAN chemical potentials, in eV from the pure elements'": {"V-rich": {"V": 0.0, "N": -3.29}, "N-rich": {"V": -1.64, "N": 0.0}}}, "values": {"migration barrier, eV": {"r²SCAN": 1.81, "PBEsol": 1.78, "RPBE": 1.63, "optB86b-vdW": 1.76}, "solution energy, eV": {"r²SCAN": 5.66, "PBEsol": 5.62, "RPBE": 5.54, "optB86b-vdW": 5.36}, "highest saddle over the guest's own element, eV": {"r²SCAN": 7.47, "PBEsol": 7.4, "RPBE": 7.17, "optB86b-vdW": 7.13}, "directions": "That barrier is for travel within the (0 0 1) plane or any equivalent.", "migration barrier in all three dimensions (an upper bound), eV": {"r²SCAN": 2.74, "PBEsol": 2.7, "RPBE": 2.57, "optB86b-vdW": 2.63}, "with the guest never resting on a host atom's site": {"lowest such form over the lowest of all, eV": {"r²SCAN": 1.09, "PBEsol": 1.05, "RPBE": 1.08, "optB86b-vdW": 1.01}, "migration barrier from that form, eV": {"r²SCAN": 2.59, "PBEsol": 2.58, "RPBE": 2.3, "optB86b-vdW": 2.48}}, "agreement": "r²SCAN, PBEsol, RPBE and optB86b-vdW put the migration barrier from 1.63 to 1.81 eV, a spread of 10% of r²SCAN's value."}, "rates": {"about": "Each is log₁₀ of a rate in s⁻¹, as ν exp(−E/kT) with that functional's energy. ν is 6.6 THz, the frequency in a sine-shaped well of the limiting hop's r²SCAN height, length and mass. That leaves out the entropy and the number of equivalent hops, which can add two or more decades, and an error of 0.1 eV is 0.75 decades at 400 °C.", "one interstitial's passages over the highest saddle": {"100 °C": {"r²SCAN": -11.6, "PBEsol": -11.2, "RPBE": -9.2, "optB86b-vdW": -11.0}, "400 °C": {"r²SCAN": -0.7, "PBEsol": -0.5, "RPBE": 0.6, "optB86b-vdW": -0.4}, "800 °C": {"r²SCAN": 4.3, "PBEsol": 4.5, "RPBE": 5.2, "optB86b-vdW": 4.5}}}, "the lowest form, in r²SCAN": {"form": "The guest is on a site of V, 0.08 Å from its centre. An atom of V (3.4 Å from the guest) lies off the sites, 2.18 Å from an atom of V.", "guest's nearest atoms' distances, Å": {"N": [2.07, 2.08, 2.08]}, "guest's Bader charge, e": 0.93, "guest's Bader volume, Å³": 14.9, "guest's moment, μB": 0.0, "relaxation volume, Å³": 17.7, "atoms around the guest (x y z from it, Å)": "N -0.71 -1.42 -1.33; N -0.78 1.58 1.11; N 1.69 0.06 -1.21; V 0.87 -1.35 2.20; V -1.42 0.26 2.39; V 0.91 1.51 2.20; V 0.09 -2.82 -0.09; V 2.50 -1.35 -0.03; V -2.41 1.51 -0.04; V 0.88 -1.33 -2.39; V -1.62 0.04 -2.37; V 2.48 1.49 -0.07; V 0.87 1.47 -2.37; V 0.07 2.92 -0.03; V -2.41 -1.78 -0.55; V -3.16 -0.51 1.06; N -3.21 0.01 -1.14; N 1.68 -2.77 1.07"}, "the highest saddle, in r²SCAN": {"on a hop in which": "an atom of V moves 1.42 Å", "guest's nearest atoms' distances, Å": {"N": [2.06, 2.08], "V": [2.67]}, "guest's Bader charge, e": 0.58, "guest's Bader volume, Å³": 16.0, "guest's moment, μB": 0.0, "relaxation volume, Å³": 19.6, "atoms around the guest (x y z from it, Å)": "N 1.74 0.10 -1.10; N -0.76 1.53 1.19; V 2.55 0.01 0.81; V -1.58 0.13 -2.21; V -2.45 -1.33 0.01; V 0.92 -1.30 -2.30; V -1.57 0.11 2.33; V -0.03 -2.83 0.16; V 0.95 -1.32 2.33; V -2.43 1.51 0.09; V 0.90 1.53 -2.28; V 0.89 1.48 2.32; V 2.33 -1.78 -0.24; V 0.05 2.96 0.06; V 2.65 1.86 -0.15; N -3.20 0.12 -1.08"}, "path": {"about": "Energies here are r²SCAN's with the quicker settings, over form A, which is the lowest with the final ones. These hops can be repeated without end, and each round advances the guest by 2.44 Å along [1 0 0] on average.", "forms": {"A": {"energy, eV": 0.0, "form": "The guest is on a site of V, 0.08 Å from its centre. An atom of V (3.4 Å from the guest) lies off the sites, 2.18 Å from an atom of V."}, "B": {"energy, eV": 0.03, "form": "The guest is on a site of V, 0.12 Å from its centre. An atom of V (2.9 Å from the guest) lies off the sites, 2.18 Å from an atom of V."}, "C": {"energy, eV": 0.17, "form": "The guest is on a site of V, 0.04 Å from its centre. An atom of V (2.6 Å from the guest) lies off the sites, 2.16 Å from an atom of V."}, "D": {"energy, eV": 0.16, "form": "The guest is on a site of V, 0.06 Å from its centre. An atom of V (2.7 Å from the guest) lies off the sites, 2.0 Å from an atom of N."}, "E": {"energy, eV": 0.23, "form": "The guest is on a site of V, 0.05 Å from its centre. An atom of V (3.6 Å from the guest) lies off the sites, 2.17 Å from an atom of N."}, "F": {"energy, eV": 0.13, "form": "The guest is on a site of V, 0.01 Å from its centre. Empty or shared site: V (2.8 Å from the guest). An atom of V (2.9 Å from the guest) lies off the sites, 1.93 Å from an atom of V. An atom of V (3.0 Å from the guest) lies off the sites, 1.93 Å from an atom of V."}, "G": {"energy, eV": 0.21, "form": "The guest is on a site of V, 0.01 Å from its centre. An atom of V (2.9 Å from the guest) lies off the sites, 2.19 Å from an atom of N."}, "H": {"energy, eV": 0.21, "form": "The guest is on a site of V, 0.03 Å from its centre. An atom of V (3.2 Å from the guest) lies off the sites, 2.15 Å from an atom of N."}, "I": {"energy, eV": 0.4, "form": "The guest is on a site of V, 0.07 Å from its centre. Empty or shared sites: N (1.9 Å from the guest), V (2.7 Å from the guest). An atom of V (2.8 Å from the guest) lies off the sites, 2.08 Å from an atom of V. An atom of V (3.1 Å from the guest) lies off the sites, 1.95 Å from an atom of N. An atom of N (3.5 Å from the guest) lies off the sites, 1.92 Å from an atom of V."}, "J": {"energy, eV": 0.48, "form": "The guest is on a site of V, 0.13 Å from its centre. Empty or shared site: N (1.9 Å from the guest). An atom of V (3.2 Å from the guest) lies off the sites, 2.13 Å from an atom of N. An atom of N (3.5 Å from the guest) lies off the sites, 1.94 Å from an atom of V."}, "K": {"energy, eV": 0.37, "form": "The guest is on a site of V, 0.14 Å from its centre. Empty or shared sites: N (1.8 Å from the guest), V (2.7 Å from the guest). An atom of V (2.9 Å from the guest) lies off the sites, 1.91 Å from an atom of V. An atom of V (2.9 Å from the guest) lies off the sites, 1.91 Å from an atom of V. An atom of N (3.5 Å from the guest) lies off the sites, 1.93 Å from an atom of V."}, "L": {"energy, eV": 0.1, "form": "The guest is on a site of V, 0.02 Å from its centre. Empty or shared sites: N (2.0 Å from the guest), V (2.8 Å from the guest), V (2.8 Å from the guest). An atom of V (2.6 Å from the guest) lies off the sites, 2.08 Å from an atom of V. An atom of V (3.0 Å from the guest) lies off the sites, 1.9 Å from an atom of N. An atom of V (3.0 Å from the guest) lies off the sites, 1.9 Å from an atom of N. An atom of N (3.6 Å from the guest) lies off the sites, 1.94 Å from an atom of V."}, "M": {"energy, eV": 0.76, "form": "The guest is on a site of V, 0.13 Å from its centre. Empty or shared site: N (1.9 Å from the guest). An atom of V (2.8 Å from the guest) lies off the sites, 2.16 Å from an atom of N. An atom of N (3.6 Å from the guest) lies off the sites, 1.9 Å from an atom of V."}, "N": {"energy, eV": 0.87, "form": "The guest is on a site of V, 0.11 Å from its centre. Empty or shared sites: N (1.9 Å from the guest), V (2.8 Å from the guest). An atom of V (2.8 Å from the guest) lies off the sites, 1.96 Å from an atom of V. An atom of V (3.1 Å from the guest) lies off the sites, 1.96 Å from an atom of V. An atom of N (3.6 Å from the guest) lies off the sites, 1.93 Å from an atom of V."}, "O": {"energy, eV": 1.08, "form": "The guest is on a site of V, 0.13 Å from its centre. Empty or shared site: N (1.9 Å from the guest). An atom of V (2.6 Å from the guest) lies off the sites, 2.15 Å from an atom of N. An atom of N (3.6 Å from the guest) lies off the sites, 1.94 Å from an atom of V."}, "P": {"energy, eV": 1.21, "form": "The guest lies off the sites, 0.71 Å from the nearest. Empty or shared sites: V (0.7 Å from the guest), N (1.3 Å from the guest). An atom of V (2.3 Å from the guest) lies off the sites, 2.18 Å from an atom of V. An atom of N (3.2 Å from the guest) lies off the sites, 1.94 Å from an atom of V."}, "Q": {"energy, eV": 1.11, "form": "The guest is on a site of V, 0.65 Å from its centre. Empty or shared sites: N (1.6 Å from the guest), V (3.3 Å from the guest). An atom of V (2.4 Å from the guest) lies off the sites, 2.14 Å from an atom of N. An atom of N (3.5 Å from the guest) lies off the sites, 1.94 Å from an atom of V. An atom of V (3.9 Å from the guest) lies off the sites, 2.1 Å from an atom of N."}, "R": {"energy, eV": 1.18, "form": "The guest is on a site of V, 0.24 Å from its centre. Empty or shared sites: N (2.0 Å from the guest), V (3.1 Å from the guest). An atom of V (2.5 Å from the guest) lies off the sites, 1.92 Å from an atom of V. An atom of N (3.7 Å from the guest) lies off the sites, 1.94 Å from an atom of V. An atom of V (3.8 Å from the guest) lies off the sites, 1.92 Å from an atom of V."}, "S": {"energy, eV": 0.97, "form": "The guest is on a site of V, 0.2 Å from its centre. Empty or shared site: N (1.8 Å from the guest). An atom of N (3.6 Å from the guest) lies off the sites, 1.93 Å from an atom of V. An atom of V (4.0 Å from the guest) lies off the sites, 2.14 Å from an atom of N."}}, "hops": [{"from": "B", "to": "C", "in which": "an atom of V moves 1.31 Å and an atom of V moves 1.26 Å", "top, eV": 0.54}, {"from": "C", "to": "D", "in which": "an atom of V moves 0.9 Å", "top, eV": 0.51}, {"from": "D", "to": "E", "in which": "an atom of V moves 1.2 Å and an atom of V moves 1.05 Å", "top, eV": 0.41}, {"from": "E", "to": "F", "in which": "an atom of V moves 1.29 Å", "top, eV": 0.61}, {"from": "F", "to": "G", "in which": "an atom of V moves 0.68 Å", "top, eV": 0.32}, {"from": "G", "to": "H", "in which": "an atom of V moves 0.65 Å", "top, eV": 0.44}, {"from": "H", "to": "I", "in which": "an atom of N moves 1.99 Å", "top, eV": 1.62}, {"from": "I", "to": "J", "in which": "an atom of V moves 1.0 Å", "top, eV": 0.86}, {"from": "J", "to": "K", "in which": "an atom of V moves 0.73 Å", "top, eV": 0.61}, {"from": "K", "to": "L", "in which": "an atom of V moves 0.76 Å", "top, eV": 0.37}, {"from": "L", "to": "M", "in which": "an atom of V moves 1.32 Å and an atom of V moves 1.25 Å", "top, eV": 0.99}, {"from": "M", "to": "N", "in which": "an atom of V moves 0.82 Å", "top, eV": 1.0}, {"from": "N", "to": "O", "in which": "an atom of V moves 1.42 Å", "top, eV": 1.79}, {"from": "O", "to": "P", "in which": "an atom of V moves 0.92 Å", "top, eV": 1.5}, {"from": "P", "to": "Q", "in which": "the guest moves 1.58 Å, an atom of V moves 1.54 Å and an atom of V moves 1.43 Å", "top, eV": 1.8}, {"from": "Q", "to": "R", "in which": "an atom of V moves 0.59 Å", "top, eV": 1.28}, {"from": "R", "to": "S", "in which": "an atom of V moves 2.38 Å", "top, eV": 1.8}, {"from": "S", "to": "O", "in which": "an atom of V moves 1.34 Å", "top, eV": 1.75}, {"from": "O", "to": "N", "in which": "an atom of V moves 1.42 Å", "top, eV": 1.79}, {"from": "N", "to": "M", "in which": "an atom of V moves 0.82 Å", "top, eV": 1.0}, {"from": "M", "to": "L", "in which": "an atom of V moves 1.32 Å and an atom of V moves 1.25 Å", "top, eV": 0.99}, {"from": "L", "to": "K", "in which": "an atom of V moves 0.76 Å", "top, eV": 0.37}, {"from": "K", "to": "J", "in which": "an atom of V moves 0.73 Å", "top, eV": 0.61}, {"from": "J", "to": "I", "in which": "an atom of V moves 1.0 Å", "top, eV": 0.86}, {"from": "I", "to": "H", "in which": "an atom of N moves 1.99 Å", "top, eV": 1.62}, {"from": "H", "to": "G", "in which": "an atom of V moves 0.65 Å", "top, eV": 0.44}, {"from": "G", "to": "F", "in which": "an atom of V moves 0.68 Å", "top, eV": 0.32}, {"from": "F", "to": "E", "in which": "an atom of V moves 1.29 Å", "top, eV": 0.61}, {"from": "E", "to": "D", "in which": "an atom of V moves 1.2 Å and an atom of V moves 1.05 Å", "top, eV": 0.41}, {"from": "D", "to": "C", "in which": "an atom of V moves 0.9 Å", "top, eV": 0.51}, {"from": "C", "to": "B", "in which": "an atom of V moves 1.31 Å and an atom of V moves 1.26 Å", "top, eV": 0.54}]}, "notes_on_the_results": {"doubts": ["The search stopped with hops still untried that might give a lower path."]}, "run_times": ["r²SCAN relaxation of the perfect supercell, in our DFT code (108 atoms): 55 s on 16 vCPUs (AMD EPYC).", "r²SCAN single points at the full cutoff, on the fine mesh with a search for lower electronic states, and on the coarse mesh, in our DFT code (108 atoms): 657 s on 16 vCPUs (AMD EPYC).", "single points in PBEsol, RPBE, optB86b-vdW, in our DFT code (108 atoms): 103 s on 8 vCPUs (AMD EPYC).", "relaxations of a reference crystal or molecule in each functional, in our DFT code, 8 runs (1 to 9 atoms): 5 to 49 s each on 8 vCPUs (AMD EPYC).", "a search for forms and paths with the learned potential PET-MAD-S 1.6, which only proposes structures (109 atoms): 4,505 s on 8 vCPUs (AMD EPYC).", "a stretch of the search for the lowest path, which is many r²SCAN relaxations and elastic bands, in our DFT code (109 atoms): 1,390 s on one H100.", "r²SCAN single points at the full cutoff, on the fine mesh with a search for lower electronic states, and on the coarse mesh, in our DFT code, 12 runs (109 atoms): 35 to 61 s each on one H100.", "single points in PBEsol, RPBE, optB86b-vdW, in our DFT code (109 atoms): 63 s on one H100."]}